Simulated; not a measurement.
{"series": "Light impurities in ordered Ta₄N₃, at N vacancies", "what_changes": "the guest", "about": "These values are gathered from the members' own records, and the series may have further members that aren't given here. A pair of members is compared in the methods that have both. The methods disagree on it if two put it in opposite orders, each by more than any stated margin, and it's otherwise too close to tell if one is within that margin. Signs are counted likewise. A percentage is null where the mean size is within the margin. Agreement between methods doesn't show that they're right.", "quantities": [{"quantity": "the static solution energy from the guest's element, with the removed atom going to its own pure element, in eV", "methods_and_checks": ["Calculated in VASP, in an ideal crystal, at r²SCAN's structures, which began from learned potentials' searches. The other methods are single points. We found no sound measurement for this sort of guest and host, so these values are unchecked."], "members": [{"member": "H", "note": "The guest's element is taken as H₂ gas. N has 2 kinds of site, and its lowest vacancy found is on the Wyckoff site 4d with or without the guest. The guest is hardly bound, or repelled, at the places tried near that vacancy, and one further off may bind it more.", "r²SCAN": 1.82, "r²SCAN+rVV10": 1.93, "PBEsol": 1.73, "RPBE": 1.33}, {"member": "B", "note": "The guest's element is taken as α-rhombohedral B. N has 2 kinds of site, and its lowest vacancy found is on the Wyckoff site 4d with or without the guest.", "r²SCAN": 1.1, "r²SCAN+rVV10": 1.25, "PBEsol": 1.36, "RPBE": 0.55}, {"member": "C", "note": "The guest's element is taken as diamond, which is not its standard state. N has 2 kinds of site, and its lowest vacancy found is on the Wyckoff site 4d with or without the guest.", "r²SCAN": 0.86, "r²SCAN+rVV10": 1.01, "PBEsol": 0.92, "RPBE": 0.23}, {"member": "F", "note": "The guest's element is taken as F₂ gas. N has 2 kinds of site, and its lowest vacancy found is on the Wyckoff site 4d alone, and on the site 2a with the guest, so the binding energy includes that move.", "r²SCAN": 0.83, "r²SCAN+rVV10": 0.9, "PBEsol": 1.23, "RPBE": 0.85}, {"member": "Cl", "note": "The guest's element is taken as Cl₂ gas. N has 2 kinds of site, and its lowest vacancy found is on the Wyckoff site 4d alone, and on the site 2a with the guest, so the binding energy includes that move.", "r²SCAN": 5.09, "r²SCAN+rVV10": 5.07, "PBEsol": 5.11, "RPBE": 4.96}], "agreement": {"margin": 0.03, "all methods": {"on_each_member's_sign": {"agree": 5, "disagree": 0}, "on_each_pair's_order": {"agree": 8, "disagree": 2}}, "r²SCAN+rVV10 against r²SCAN": {"on_each_member's_sign": {"agree": 5, "disagree": 0}, "on_each_pair's_order": {"agree": 9, "disagree": 0, "too_close_to_tell": 1}, "mean_difference": 0.092, "mean_absolute_difference_as_percent_of_the_mean_size": 5.2, "mean_absolute_difference_in_changes_between_members_as_percent_of_their_mean_size": 4.4}, "PBEsol against r²SCAN": {"on_each_member's_sign": {"agree": 5, "disagree": 0}, "on_each_pair's_order": {"agree": 9, "disagree": 0, "too_close_to_tell": 1}, "mean_difference": 0.13, "mean_absolute_difference_as_percent_of_the_mean_size": 8.6, "mean_absolute_difference_in_changes_between_members_as_percent_of_their_mean_size": 12.9}, "RPBE against r²SCAN": {"on_each_member's_sign": {"agree": 5, "disagree": 0}, "on_each_pair's_order": {"agree": 8, "disagree": 1, "too_close_to_tell": 1}, "mean_difference": -0.356, "mean_absolute_difference_as_percent_of_the_mean_size": 18.8, "mean_absolute_difference_in_changes_between_members_as_percent_of_their_mean_size": 18.1}}}, {"quantity": "the static binding energy of an interstitial guest to the vacancy, positive where they attract, in eV", "methods_and_checks": ["Calculated in VASP, in an ideal crystal, at r²SCAN's structures, which began from learned potentials' searches. The other methods are single points. We found no sound measurement for this sort of guest and host, so these values are unchecked."], "members": [{"member": "H", "note": "N has 2 kinds of site, and its lowest vacancy found is on the Wyckoff site 4d with or without the guest. The guest is hardly bound, or repelled, at the places tried near that vacancy, and one further off may bind it more.", "r²SCAN": 0.08, "r²SCAN+rVV10": 0.07, "PBEsol": -0.16, "RPBE": -0.05}, {"member": "B", "note": "N has 2 kinds of site, and its lowest vacancy found is on the Wyckoff site 4d with or without the guest.", "r²SCAN": 0.15, "r²SCAN+rVV10": 0.14, "PBEsol": -0.12, "RPBE": 0.0}, {"member": "C", "note": "N has 2 kinds of site, and its lowest vacancy found is on the Wyckoff site 4d with or without the guest.", "r²SCAN": 0.64, "r²SCAN+rVV10": 0.63, "PBEsol": 0.61, "RPBE": 0.61}, {"member": "F", "note": "N has 2 kinds of site, and its lowest vacancy found is on the Wyckoff site 4d alone, and on the site 2a with the guest, so the binding energy includes that move.", "r²SCAN": 1.11, "r²SCAN+rVV10": 1.1, "PBEsol": 0.83, "RPBE": 0.89}, {"member": "Cl", "note": "N has 2 kinds of site, and its lowest vacancy found is on the Wyckoff site 4d alone, and on the site 2a with the guest, so the binding energy includes that move.", "r²SCAN": 0.74, "r²SCAN+rVV10": 0.75, "PBEsol": 0.68, "RPBE": 0.67}], "agreement": {"margin": 0.03, "all methods": {"on_each_member's_sign": {"agree": 3, "disagree": 2}, "on_each_pair's_order": {"agree": 10, "disagree": 0}}, "r²SCAN+rVV10 against r²SCAN": {"on_each_member's_sign": {"agree": 5, "disagree": 0}, "on_each_pair's_order": {"agree": 10, "disagree": 0}, "mean_difference": -0.006, "mean_absolute_difference_as_percent_of_the_mean_size": 1.8, "mean_absolute_difference_in_changes_between_members_as_percent_of_their_mean_size": 1.5}, "PBEsol against r²SCAN": {"on_each_member's_sign": {"agree": 3, "disagree": 2}, "on_each_pair's_order": {"agree": 10, "disagree": 0}, "mean_difference": -0.176, "mean_absolute_difference_as_percent_of_the_mean_size": 32.4, "mean_absolute_difference_in_changes_between_members_as_percent_of_their_mean_size": 26.8}, "RPBE against r²SCAN": {"on_each_member's_sign": {"agree": 3, "disagree": 1, "too_close_to_tell": 1}, "on_each_pair's_order": {"agree": 10, "disagree": 0}, "mean_difference": -0.12, "mean_absolute_difference_as_percent_of_the_mean_size": 22.1, "mean_absolute_difference_in_changes_between_members_as_percent_of_their_mean_size": 17.4}}}]}